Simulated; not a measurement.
{"film": "amorphous Al–Sn–Zn oxide (Al:Sn:Zn = 1:2:4)", "defect": "an oxygen vacancy", "series": "Oxygen vacancies in amorphous Al–Sn–Zn oxide (Al:Sn:Zn = 1:2:4), from site to site", "method": "Plane-wave PAW DFT in our DFT code, at the one k-point (¼, ¼, ¼) and at the film's own fixed lattice. r²SCAN found the structures, with the middle of a smooth cutoff at 330 eV in the searches and then at 540 eV. HSE06, DD-PBE0 and HISS are single points at those structures, at 510 eV. DD-PBE0 has 1/ε∞ = 0.287 of exact exchange, by the film's calculated ε∞, and HISS is a double range-separated hybrid. An even number of electrons was relaxed without spin, and then tested for a lower magnetic state in r²SCAN, but in the hybrids only at saddles with a narrow gap. \"HSE06, relaxed\" is no single point, but has each structure converged again in HSE06. At each charge DFT relaxed starting structures about the site, and for a full shell that stayed there a learned potential proposed more. The lowest form at the site was taken, which needn't be the lowest in the cell. Where hops were searched, it then settled, step by step, into any lower minimum that it reaches with its electrons kept, either over less than 0.2 eV or, if that minimum is no hop away, by a way no higher than its lowest hop. Values are for the settled form unless they say otherwise. A vacancy lies at that O site of the perfect film which is left over when all O are matched to those by the least movement, so it can move while trapped electrons stay on some of the same metals. An ionised one often settles at another site, and its main level then includes that move. Annealing, which wasn't done, would let an ionised one find lower sites and the glass close up further about it, and so raise its levels. Where no other start held two electrons, some moved metals or an O by 1 to 3 Å to make room for them, and how fast such a form arises is unknown. A hop moves an O or H by over 1.5 Å to another site, or changes what an H is bonded to. It keeps any trapped electrons at every minimum and saddle on its way, and in r²SCAN has a barrier back of at least 0.15 eV. Its barrier is r²SCAN's highest saddle over the start, with no zero-point energy or correction for images. Where it has several, those within 0.1 eV of that one were tested too, and some lower ones, as where its prefactor is large. Its rate adds the waiting time over any of them that lengthens the wait by a quarter or more in some method. An untested one may still be the slowest. A rate is along that one way, and counts no time in any minimum but the start. A hop's end may fall further. A single hop may be undone, so these aren't the activation energies of diffusion. Climbing-image nudged elastic bands (NEBs) ran towards the likeliest neighbouring minima. A saddle was sought at each hump, and any that converged was relaxed down both sides, until saddles, or NEBs with no hump, joined the two ends, or a few rounds had run. The lowest hops found are given, with each sort of end in turn. Rates are from harmonic transition-state theory with quantum modes and no thermal expansion, times Skodje and Truhlar's tunnelling factor for a parabolic barrier. A prefactor is one saddle's rate divided by exp(−barrier/kT), so it includes the zero-point energy, which the barrier leaves out. Every method's rate has r²SCAN's prefactor, in which any other mode within 15 cm⁻¹ of zero counts as 15. The modes are the whole cell's, at the lower cutoff. Structures and charges are r²SCAN's. A metal counts as bonded to O and to H within 2.35 and 2.2 Å for Al, 2.6 and 2.35 Å for Sn and 2.5 and 2.25 Å for Zn. A bond to O is broken or made if it passes that by 0.15 Å on both sides. Coordinates are in Å from the O, the vacant site, the H or the middle of two H.", "film's_making": "The film is modelled by 6 cubic and periodic cells of 165 atoms, with no surface and no hydrogen of their own. They're fully oxidised (Al at +3, Sn at +4, Zn at +2), so no cation dopes them, and they have no carriers. A learned potential cooled each from a melt, at 30 K/ps from 1,900 to 700 K, at no pressure. Its cations began mixed at random, and cells so small can't show whether they would separate. r²SCAN relaxed the cells to zero pressure, though a cube keeps a shear stress, mostly of 1 to 2 GPa, and aged them: it put a vacancy (neutral, and +2) or a proton at each O, or a hydride beside each metal atom, relaxed, undid that and relaxed again, and kept forms that were over 0.04 eV lower with no O–O or metal–metal bond. A wider search can still find lower ones. A sputtered or ALD film isn't made so, and its structure may differ.", "known_errors": "A random sample of defects was repeated, across some tens of amorphous oxides of In or Sn with various other cations. At the same structures, 55 r²SCAN barriers differed in VASP by 0.04 eV (root mean square; 5% of their mean). Against the RPA at the same structures, 227 barriers differed by 14% of their mean in r²SCAN, 8% in HSE06, 7% in DD-PBE0 and 18% in HISS (root mean squares). On average r²SCAN's were 7% lower, and HISS's 7% higher. The following tests are of the same methods in amorphous In–Ga–Zn oxides, and not in this film. At 34 sites r²SCAN's search was repeated with twice the effort and another seed. Of their 50 lowest barriers, 37 stayed within 0.05 eV. The rest moved by a median of 24%, and three several-fold, mostly as the defect began in another form. At the full cutoff and with opposite finite differences, 12 hops' r²SCAN prefactors moved by 0.08 of a decade (root mean square; 20%), but the harmonic approximation itself wasn't tested. Converged again in cells eight times as large, in r²SCAN at the lower cutoff, 61 barriers moved by 0.10 eV (root mean square; 12% of their mean), and most where the defect rearranges the film widely. Nine more had saddles whose filled level lay over r²SCAN's conduction edge or within 0.3 eV of it, and at least four of those ionised. Even with their electrons kept at the defect, the nine fell by 25% on average (17% in HSE06 at those structures), and two by over 75%. ", "lab_check": "Nothing that this method gives for defects in this film has been checked against measurements. Against six measured amorphous oxides with Sn or Mg, HSE06's gaps were on average 31% too narrow, and HISS's and DD-PBE0's 12 and 15% off (root mean squares). What follows is of the same method in oxides of In, Ga and Zn alone. We found no measured barrier or rate that is known to be this defect's, so these values are unchecked. Models of films' anneals and transistors' drift that were built on like calculations have missed their tests against measurements.", "cell": {"atoms": "Al10 Sn20 Zn40 O95", "side_Å": 12.59, "film's_density_g/cm³": 5.56}, "site": "cell 4, site 123 (Sn2Zn), an O that was chosen at random, apart from its cell's others", "charges": [{"charge": "+2", "start": {"vacant_O_site_in_the_perfect_film": {"its_metals_(and_how_many_O_each_has)": "Zn at 2.00 Å (4 O), Sn at 2.03 Å (6 O), Sn at 2.13 Å (6 O)", "Bader_charge_e": -1.3, "electron's_potential_energy_over_the_mean_at_O_eV": -0.12}}, "search": "12 relaxations at neighbouring places, 19 NEBs and 17 saddles", "hops": [{"hop": "the vacancy moves", "saddles_on_the_way": 1, "film's_change": {"furthest_move": "O by 3.06 Å", "move_over_0.5_Å": "4 O and 1 Sn", "bonds_broken": "5 Zn–O", "bonds_made": "1 Sn–O and 4 Zn–O"}, "saddle": {"its_unstable_mode_moves_most": "O", "moving_O's_metals": "Zn at 1.95 Å (4 O), Sn at 1.96 Å (5 O), Zn at 2.11 Å (5 O)", "atoms_within_3.5_Å_of_the_moving_O_xyz": "O 0.00 0.00 0.00; Zn -0.71 0.74 1.66; Sn -0.12 -1.18 -1.56; Zn 1.90 -0.40 0.82; O 1.35 1.46 1.52; O 2.25 -0.57 -1.24; Sn 0.74 2.69 -0.01; O -1.18 2.50 0.73; O -2.02 -1.63 -1.25; Zn -1.91 -2.00 0.88; O 1.34 -2.35 1.43; O -2.99 -0.16 0.61; Zn -2.89 1.77 0.14; O 0.96 -2.88 -1.57", "imaginary_wavenumber_cm⁻¹": 112}, "end": {"metals_about_the_emptied_site": "SnZn3"}, "end_over_the_start_eV": {"r²SCAN": -0.85, "HSE06": -0.84, "DD-PBE0": -0.86, "HISS": -0.97, "HSE06, relaxed": -0.84}, "barrier_eV": {"r²SCAN": 0.43, "HSE06": 0.44, "DD-PBE0": 0.46, "HISS": 0.5, "HSE06, relaxed": 0.44}, "barrier's_range_across_methods": {"eV": 0.07, "percent_of_their_mean": 15}, "zero-point_change_eV": -0.03, "rates": {"100 °C": {"prefactor_THz": 9.8, "log10_of_the_rate_per_second": {"r²SCAN": 7.2, "HSE06": 7.0, "DD-PBE0": 6.8, "HISS": 6.2, "HSE06, relaxed": 7.0}, "range_in_decades": 0.9}, "250 °C": {"prefactor_THz": 8.8, "log10_of_the_rate_per_second": {"r²SCAN": 8.8, "HSE06": 8.7, "DD-PBE0": 8.6, "HISS": 8.1, "HSE06, relaxed": 8.7}, "range_in_decades": 0.7}, "400 °C": {"prefactor_THz": 8.5, "log10_of_the_rate_per_second": {"r²SCAN": 9.7, "HSE06": 9.6, "DD-PBE0": 9.5, "HISS": 9.2, "HSE06, relaxed": 9.6}, "range_in_decades": 0.5}}}, {"hop": "the vacancy moves", "saddles_on_the_way": 1, "film's_change": {"furthest_move": "O by 2.10 Å", "move_over_0.5_Å": "3 O and 1 Sn", "bonds_broken": "1 Sn–O and 3 Zn–O", "bonds_made": "1 Sn–O and 1 Zn–O"}, "saddle": {"its_unstable_mode_moves_most": "O", "moving_O's_metals": "Zn at 1.95 Å (4 O), Zn at 2.05 Å (5 O), Sn at 2.09 Å (5 O)", "atoms_within_3.5_Å_of_the_moving_O_xyz": "O 0.00 0.00 0.00; Zn 1.36 1.18 -0.75; Zn 0.17 -0.55 1.97; Sn -1.76 -1.05 -0.42; O -1.95 -0.81 1.60; O -0.54 -2.72 -0.42; O -1.37 -0.80 -2.37; O -0.36 1.34 2.53; Sn -0.85 2.62 1.00; Sn 1.43 -2.50 -0.88; O 0.99 2.91 0.26; O 0.40 1.91 -2.39; O 3.12 0.72 -0.32; O 2.16 -1.33 2.19; O 1.84 -1.18 -2.66", "imaginary_wavenumber_cm⁻¹": 156}, "end": {"metals_about_the_emptied_site": "Sn2Zn2"}, "end_over_the_start_eV": {"r²SCAN": -0.12, "HSE06": -0.1, "DD-PBE0": -0.11, "HISS": -0.16, "HSE06, relaxed": -0.12}, "barrier_eV": {"r²SCAN": 0.65, "HSE06": 0.72, "DD-PBE0": 0.74, "HISS": 0.78, "HSE06, relaxed": 0.7}, "barrier's_range_across_methods": {"eV": 0.12, "percent_of_their_mean": 17}, "zero-point_change_eV": -0.01, "rates": {"100 °C": {"prefactor_THz": 3.0, "log10_of_the_rate_per_second": {"r²SCAN": 3.6, "HSE06": 2.8, "DD-PBE0": 2.5, "HISS": 2.0, "HSE06, relaxed": 3.0}, "range_in_decades": 1.6}, "250 °C": {"prefactor_THz": 2.9, "log10_of_the_rate_per_second": {"r²SCAN": 6.2, "HSE06": 5.5, "DD-PBE0": 5.3, "HISS": 5.0, "HSE06, relaxed": 5.7}, "range_in_decades": 1.2}, "400 °C": {"prefactor_THz": 2.9, "log10_of_the_rate_per_second": {"r²SCAN": 7.6, "HSE06": 7.1, "DD-PBE0": 6.9, "HISS": 6.7, "HSE06, relaxed": 7.2}, "range_in_decades": 0.9}}}, {"hop": "the vacancy moves", "saddles_on_the_way": 1, "film's_change": {"furthest_move": "O by 2.64 Å", "move_over_0.5_Å": "4 O and 1 Sn", "bonds_broken": "1 Sn–O and 3 Zn–O", "bonds_made": "1 Sn–O and 2 Zn–O"}, "saddle": {"its_unstable_mode_moves_most": "O", "moving_O's_metals": "Sn at 1.95 Å (5 O), Zn at 2.01 Å (5 O), Zn at 2.25 Å (5 O)", "atoms_within_3.5_Å_of_the_moving_O_xyz": "O 0.00 0.00 0.00; Sn -0.44 -1.34 1.34; Zn 1.33 -0.07 -1.51; Zn -0.08 2.20 -0.46; O 2.04 1.64 -0.57; O -0.35 -0.38 -2.66; O 2.02 -0.82 1.79; O -1.80 2.05 -1.26; Zn 2.82 0.87 1.09; O -2.33 -1.86 1.18; Sn -0.96 -2.33 -2.07; Sn -2.18 0.52 -2.52; O 0.69 -3.05 1.27; O -3.18 0.85 1.06; O -0.49 -1.03 3.30", "imaginary_wavenumber_cm⁻¹": 78}, "end": {"metals_about_the_emptied_site": "Sn2Zn"}, "end_over_the_start_eV": {"r²SCAN": -0.42, "HSE06": -0.41, "DD-PBE0": -0.42, "HISS": -0.46, "HSE06, relaxed": -0.4}, "barrier_eV": {"r²SCAN": 0.91, "HSE06": 0.93, "DD-PBE0": 0.95, "HISS": 1.02, "HSE06, relaxed": 0.92}, "barrier's_range_across_methods": {"eV": 0.11, "percent_of_their_mean": 12}, "zero-point_change_eV": -0.02, "rates": {"100 °C": {"prefactor_THz": 8.1, "log10_of_the_rate_per_second": {"r²SCAN": 0.6, "HSE06": 0.4, "DD-PBE0": 0.1, "HISS": -0.8, "HSE06, relaxed": 0.4}, "range_in_decades": 1.5}, "250 °C": {"prefactor_THz": 7.6, "log10_of_the_rate_per_second": {"r²SCAN": 4.1, "HSE06": 4.0, "DD-PBE0": 3.7, "HISS": 3.1, "HSE06, relaxed": 4.0}, "range_in_decades": 1.1}, "400 °C": {"prefactor_THz": 7.4, "log10_of_the_rate_per_second": {"r²SCAN": 6.1, "HSE06": 5.9, "DD-PBE0": 5.8, "HISS": 5.2, "HSE06, relaxed": 6.0}, "range_in_decades": 0.8}}}]}, {"charge": "0", "start": {"vacant_O_site_in_the_perfect_film": {"its_metals_(and_how_many_O_each_has)": "Zn at 2.00 Å (4 O), Sn at 2.03 Å (6 O), Sn at 2.13 Å (6 O)", "Bader_charge_e": -1.3, "electron's_potential_energy_over_the_mean_at_O_eV": -0.12}, "trapped_electrons": {"of_the_highest_filled_level": "Sn with 4 O has 34% (and gains 1.10 e)"}}, "search": "13 relaxations at neighbouring places, 33 NEBs and 29 saddles", "ionising": "It can give electrons to the conduction band. In r²SCAN the lowest such way found has its top 2.39 eV over the start. That is only an upper bound, and has no rate, since the band lies well over its true edge at this k-point.", "hops": [{"hop": "the vacancy moves", "saddles_on_the_way": 3, "film's_change": {"furthest_move": "O by 2.39 Å", "move_over_0.5_Å": "9 O, 4 Zn and 1 Sn", "bonds_broken": "5 Sn–O and 6 Zn–O", "bonds_made": "1 Sn–O and 7 Zn–O"}, "saddle": {"its_unstable_mode_moves_most": "O", "moving_O's_metals": "Zn at 1.98 Å (4 O), Zn at 2.06 Å (5 O), Sn at 2.12 Å (5 O)", "atoms_within_3.5_Å_of_the_moving_O_xyz": "O 0.00 0.00 0.00; Zn 1.33 1.24 -0.78; Zn 0.14 -0.50 1.99; Sn -1.81 -1.02 -0.38; O -2.00 -0.74 1.63; Sn 1.31 -2.30 -0.70; O -1.37 -0.75 -2.32; Sn -0.89 2.59 0.87; O -0.38 1.39 2.54; O -0.78 -2.80 -0.36; O 0.40 2.00 -2.41; O 1.00 3.00 0.20; O 3.10 0.81 -0.31; O 2.13 -1.28 2.22; Zn -0.07 0.29 -3.45", "imaginary_wavenumber_cm⁻¹": 277}, "end": {"trapped_electrons": {"of_the_highest_filled_level": "Sn with 4 O has 29% (and gains 0.98 e), Zn with 4 O has 4% (and gains 0.06 e)", "closest_of_those_metals": "Sn–Zn at 3.35 Å, against 3.43 in the perfect film"}, "metals_about_the_emptied_site": "Sn2Zn2"}, "end_over_the_start_eV": {"r²SCAN": 0.33, "HSE06": 0.34, "DD-PBE0": 0.35, "HISS": 0.4, "HSE06, relaxed": 0.33}, "barrier_eV": {"r²SCAN": 1.39, "HSE06": 1.64, "DD-PBE0": 1.75, "HISS": 1.97, "HSE06, relaxed": 1.68}, "barrier's_range_across_methods": {"eV": 0.57, "percent_of_their_mean": 34}, "zero-point_change_eV": -0.06, "rates": {"100 °C": {"prefactor_THz": 4.5, "log10_of_the_rate_per_second": {"HSE06": -9.5, "DD-PBE0": -11.0, "HISS": -13.9, "HSE06, relaxed": -10.0}, "range_in_decades": 4.4}, "250 °C": {"prefactor_THz": 3.4, "log10_of_the_rate_per_second": {"HSE06": -3.3, "DD-PBE0": -4.3, "HISS": -6.4, "HSE06, relaxed": -3.6}, "range_in_decades": 3.1}, "400 °C": {"prefactor_THz": 3.0, "log10_of_the_rate_per_second": {"HSE06": 0.2, "DD-PBE0": -0.6, "HISS": -2.3, "HSE06, relaxed": -0.1}, "range_in_decades": 2.4}}, "notes": ["At the saddle, in r²SCAN, the highest filled level lies over the conduction edge or within 0.3 eV of it, so in a larger cell the band may take its electrons.", "At the saddle, in HSE06, DD-PBE0 and HISS, two electrons are unpaired, though the structure was found without spin."]}], "notes": ["The search went on past any minimum in which its electrons stayed on the same two metals, or in the same lone pair of a Sn, Sb or Ge, and counted that as its own site."]}], "note_on_the_runs": "A run of rough relaxations has up to four, with the time of all and the steps of the longest.", "run_times": ["rough r²SCAN relaxations of a search, in our DFT code, 7 runs (164 atoms): 191 to 728 s each on 4 vCPUs (AMD EPYC, Intel Xeon).", "rough r²SCAN bands, with their saddles and descents, in our DFT code, 52 runs (164 atoms): 228 to 5,602 s each on 4 vCPUs (AMD EPYC, Intel Xeon).", "r²SCAN saddle search and single point, in our DFT code, 5 runs (164 atoms): 316 to 1,143 s each on 8 vCPUs (AMD EPYC, Intel Xeon).", "single points in HSE06, DD-PBE0, HISS, with the search for lower states, in our DFT code, 8 runs (164 atoms): 36 to 311 s each on one H100.", "HSE06 saddle search and single point, in our DFT code, 4 runs (164 atoms): 29 to 35 s each on one H100.", "r²SCAN relaxation and single point, in our DFT code, 4 runs (164 atoms): 241 to 549 s each on 8 vCPUs (AMD EPYC, Intel Xeon).", "HSE06 relaxation and single point, in our DFT code, 4 runs (164 atoms): 21 to 28 s each on one H100.", "the whole cell's rough r²SCAN force constants, by finite differences, in our DFT code, 6 runs (164 atoms): 163 to 199 s each on one H100."]}